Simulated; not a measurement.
{"reaction": "CuI + TiCl4 → CuCl + TiCl3I", "what": "Exchange of ligands in the gas: I on Cu changes places with Cl on the Ti of TiCl4.", "about": "One reaction of two uncharged molecules in the gas. The first is a precursor for atomic layer or chemical vapour deposition, a fragment of one or the product of its earlier exchanges, and the other a co-reactant, etchant, by-product or radical that it may meet. Such reactions run where doses overlap, and are only analogues of those on a surface. The reaction was listed by rule, so the same pair may react faster in another way, and its molecules may never have been made. Each is taken as a monomer, though some, such as BH3 and many of Al's, dimerise. Formulas show which atoms are joined, and no multiple bonds.", "method": {"program": "PySCF 2.15.1, in Gaussian basis sets with density fitting. Elements beyond Kr have scalar-relativistic core potentials, and lighter ones no relativity.", "search": "The learned potential OrbMol-v2 searched each molecule's shapes, conformers and spins. It sought the path from random guesses with the bonds half made, and by drawing the free molecules together, and followed each saddle down on both sides. Isomers of one complex are taken to interconvert freely.", "structures": "The lowest few forms of each molecule and the lowest path's saddles were relaxed in ωB97X-D3(BJ), in def2-TZVP with def2-SVP on C and H. So were that path's intermediates, and the reactants' complex and the deepest one where the potential binds them by over 34 kJ/mol, in one whole spin. That functional also gave the harmonic vibrations (by finite differences), the dipoles, the Mayer bond orders and the Hirshfeld charges, whose free atoms are spherical, spin-restricted Hartree–Fock ones.", "energies": "Single points on those structures in def2-TZVPD, with no counterpoise correction. ωB97M-V is the main method, and each molecule has the spin that is lowest in it. Open shells are unrestricted, and so is a singlet saddle, pair's complex or molecule with a partly filled d shell, where ωB97X-D3(BJ) finds that lower. Those states were tested for stability only in that functional, from which the others start. The d⁰ molecules of Cr, Ru and Os were tested too, unless a doubt says otherwise, but are taken as open shells only where all four functionals prefer that by 8 kJ/mol or more, since exact exchange favours it. Other singlet molecules are restricted and untested. r²SCAN has no exact exchange, and usually puts barriers too low. Spin–orbit coupling is left out, but for the levels of free O, OH and halogen atoms, which are from separate first-order PBE0 runs in our DFT code.", "CCSD(T)": "On restricted Hartree–Fock orbitals with a frozen core, in def2-TZVPP, plus MP2's change on going to def2-QZVPP. It isn't extrapolated to a complete basis. Transition metals' outer s and p shells, and the d shells of Ga to Br and In to I, are correlated in these valence bases with no counterpoise correction, which overbinds their saddles and complexes (by up to 26 kJ/mol, or 39%, in a few tests in MP2).", "thermal_terms": "Ideal gases at 1 bar, of rigid rotors with unscaled harmonic vibrations, each in one conformer. The entropy of modes under about 100 cm⁻¹ is damped by Grimme's formula. All the methods share these terms.", "rates": "Transition-state theory from the free reactants over each saddle, with Eckart's tunnelling. That is in series with their meeting, as hard spheres 5 Å across, and with the products' parting, by detailed balance with such a meeting (or for a single product, with its falling apart at kT/h). They're forward rates, in the limit of high pressure, with any complex in a steady state. An error of 10 kJ/mol changes one eightfold at 300 °C. The shared entropies' error can be tenfold too, and isn't in the spread."}, "known_errors": ["Against measurements on small molecules, ωB97M-V missed three of our five marks. Its reaction enthalpies are off by 7 kJ/mol on average (8%) in 27 cases with no transition metal, which passed, and by 20 (24%) in 14 with one, which missed. Its 16 rates of abstraction are off threefold on average, which passed. Its 12 other rates are off twentyfold, and their changes between like cases by 106%, which missed. The worst are its only two of transition metals: Ti(NMe2)4 with NH3 is ten million times too slow, for no known reason, and Fe(CO)4 with H2, which changes spin, 20,000 times too fast. Its 20 activation energies are off by 7 kJ/mol (42%), which missed. In that order CCSD(T), which lacks that Ti case, is off by 6%, 16%, elevenfold, eightfold and 21%. Four more cases have no calculated rate. Nearly all the rates are of silanes and germanes, and none is of Mo, W, Ru, Rh or Ir, nor of an exchange between centres, a silylation, an addition to an oxo or a transfer of O.", "In 47 random cases with a rate, most of them small, a separate search from other random starts gave one over ten times higher in 1 (2%), by 300,000 times, and over ten times lower in 2.", "DFT refines only the potential's lowest saddle for a stage, unless that fails. "], "molecules": {"CuI": {"spin": "singlet", "reacting_bonds": ["Cu–I 2.37 Å, order 1.04"], "charges_e": ["Cu +0.36"], "dipole_D": 5.15, "symmetry_number": 1}, "TiCl4": {"spin": "singlet", "reacting_bonds": ["Ti–Cl 2.16 Å, order 1.20"], "dipole_D": 0.0, "symmetry_number": 12}, "CuCl": {"spin": "singlet", "reacting_bonds": ["Cu–Cl 2.08 Å, order 0.94"], "charges_e": ["Cu +0.42"], "dipole_D": 5.57, "symmetry_number": 1}, "TiCl3I": {"spin": "singlet", "reacting_bonds": ["Ti–I 2.50 Å, order 1.30"], "dipole_D": 0.55, "symmetry_number": 3}}, "reaction_enthalpy_at_298_K_kJ_mol": {"ωB97M-V": 55.6, "PW6B95-D3(BJ)": 53.0, "PBE0-D3(BJ)": 53.3, "r²SCAN-D4": 52.4, "CCSD(T)": 46.4, "range": "9.2 kJ/mol, 18% of their mean size", "signs": "agree"}, "of_which_zero_point_kJ_mol": -0.8, "reaction_entropy_at_298_K_J_mol_K": 10.3, "ωB97M-V_reaction_free_energy_at_1_bar_kJ_mol": {"100 °C": 52.0, "200 °C": 51.3, "300 °C": 50.7, "400 °C": 50.2}, "paths": [{"whole_spin": "singlet", "tries": 64, "path": "The lowest found. A lower one may exist.", "stages": [{"no_saddle_in_DFT": "The potential has one between the reactants' complex and an intermediate with both the old and the new bonds. DFT converged one from it, but its descents didn't reach those minima.", "electronic_energy_of_the_potentials_saddle_over_the_free_reactants_kJ_mol": {"ωB97M-V": -50.1, "PW6B95-D3(BJ)": -59.1, "PBE0-D3(BJ)": -58.6, "r²SCAN-D4": -65.3, "range": "15.2 kJ/mol, 26% of their mean size", "signs": "agree"}}, {"no_barrier": "On the potential the free products can fall together into an intermediate with both the old and the new bonds with no barrier. ωB97X-D3(BJ) single points at 20 places on that approach, from +1 to -150 kJ/mol over those molecules in their lowest spins, show none over 4 kJ/mol, though one between two of them wouldn't show, and that functional and basis tend to bind more than ωB97M-V does."}], "lowest_complexes_found": [{"what": "the reactants' complex", "enthalpy_over_the_free_reactants_at_298_K_kJ_mol": {"ωB97M-V": -74.0, "PW6B95-D3(BJ)": -83.4, "PBE0-D3(BJ)": -85.3, "r²SCAN-D4": -111.7, "range": "37.7 kJ/mol, 43% of their mean size", "signs": "agree"}, "entropy_at_298_K_J_mol_K": -136.0, "parting": ["Cu–I 2.37 Å, order 1.06", "Ti–Cl 2.26 Å, order 0.82"], "forming": ["Cu–Cl 2.20 Å, order 0.52", "Ti–I 4.33 Å, order 0.05"], "other_bonds_between_the_two": ["Cu–Ti 2.76 Å, order 0.19"], "charge_on_the_first_reactants_atoms_e": -0.09}, {"what": "an intermediate with both the old and the new bonds", "enthalpy_over_the_free_reactants_at_298_K_kJ_mol": {"ωB97M-V": -43.9, "PW6B95-D3(BJ)": -55.0, "PBE0-D3(BJ)": -54.7, "r²SCAN-D4": -66.4, "range": "22.5 kJ/mol, 41% of their mean size", "signs": "agree"}, "entropy_at_298_K_J_mol_K": -140.0, "parting": ["Cu–I 2.41 Å, order 0.70", "Ti–Cl 2.58 Å, order 0.54"], "forming": ["Cu–Cl 2.14 Å, order 0.67", "Ti–I 2.73 Å, order 0.78"], "other_bonds_between_the_two": ["Cu–Ti 2.91 Å, order 0.12"], "charge_on_the_first_reactants_atoms_e": 0.29}]}], "rates": {"no_saddle": "The methods enter only by the reaction's free energy, so their agreement says nothing of the rate's error.", "°C": [100, 200, 300, 400], "log10_rate_constant_cm3_per_molecule_and_s": {"ωB97M-V": [-16.9, -15.2, -14.1, -13.4], "PW6B95-D3(BJ)": [-16.5, -14.9, -13.9, -13.2], "PBE0-D3(BJ)": [-16.5, -15.0, -13.9, -13.2], "r²SCAN-D4": [-16.4, -14.9, -13.8, -13.1], "CCSD(T)": [-15.6, -14.2, -13.3, -12.6], "range": [1.3, 1.0, 0.8, 0.8]}, "ωB97M-V_log10_chance_per_collision": [-7.2, -5.6, -4.6, -3.8], "ωB97M-V_limited_at_300_°C_by": "the products' parting, so this is only a ceiling, and the need to line up can make the real rate far lower"}, "doubts": ["Some of these results are doubtful; see the notes after them."], "notes_on_the_results": {"doubts": ["A stage of the singlet path has no saddle in DFT, and its rate takes that stage to be no bottleneck."]}, "run_times": ["search over shapes, conformers and spins, with the learned potential OrbMol-v2, 4 runs (2 to 5 atoms): 8 to 20 s each on 4 vCPUs (AMD EPYC, Intel Xeon).", "ωB97X-D3(BJ) relaxations and vibrations, and single points in four functionals, in PySCF, 2 runs (2 atoms): 22 to 67 s each on 16 vCPUs (AMD EPYC).", "ωB97X-D3(BJ) relaxations and vibrations, and single points in four functionals, in PySCF, 2 runs (5 atoms): 186 to 190 s each on 8 vCPUs (AMD EPYC).", "search for a reaction's path, with the learned potential OrbMol-v2 (7 atoms): 72 s on 16 vCPUs (Intel Xeon).", "ωB97X-D3(BJ) saddle search and vibrations, and single points in four functionals, in PySCF (7 atoms): 6,138 s on 8 vCPUs (AMD EPYC).", "ωB97X-D3(BJ) single points along a path, in PySCF (7 atoms): 642 s on 8 vCPUs (AMD EPYC).", "ωB97X-D3(BJ) relaxation of a complex, its vibrations, and single points in four functionals, in PySCF, 2 runs (7 atoms): 772 to 1,349 s each on 8 vCPUs (AMD EPYC).", "CCSD(T) in a triple-zeta basis, and MP2 in that and a quadruple-zeta one, in PySCF, 2 runs (2 atoms): 59 to 81 s each on 4 vCPUs (AMD EPYC).", "CCSD(T) in a triple-zeta basis, and MP2 in that and a quadruple-zeta one, in PySCF, 2 runs (5 atoms): 423 to 821 s each on 8 vCPUs (AMD EPYC)."]}